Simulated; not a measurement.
{"material": "P-3m1 Tm₂O₂S(0001) on F-43m GaN(111)A", "family": "junctions of semiconductors and insulators", "design": {"substrate": "GaN F-43m", "film": "Tm2O2S", "fit": 1}, "method": "One abrupt interface between two stoichiometric slabs in vacuum, at 0 K, with the film strained to the substrate. Indices are on the axes of each space group's standard setting. Each crystal was relaxed beforehand in r²SCAN+rVV10 in VASP. The learned potential PET-MAD ranked its faces and endings, and with D3 chose the arrangement, and but for magnetic metals and some other magnets set the film's thinning and inner displacements and each slab's far face, which DFT holds as they are. r²SCAN+rVV10 in our DFT code (PAW, 480 eV, dipole correction) relaxed up to 6 Å on each side of the interface, and the same atoms of each slab alone, for up to three pairs of endings. The values are those of the pair whose joined cell has the lowest energy in that DFT, once their unlike far faces are allowed for. The joined cells have the same atoms, and what one far face costs more than another is taken from single points of the same method, on slabs as wide as one repeat of the ending, which have those far faces, as the potential relaxed them, under the same top. Band edges are those of the unstrained bulk crystals in HSE06, plus any spin–orbit shift, lined up by the atoms' potentials in each slab's middle, and followed to the interface along any field there. The spin–orbit shifts of GaN and Tm₂O₂S are from r²SCAN in VASP.", "check_against_measurements": {"summary": "The valence offsets were compared with published measurements on 103 pairs, whatever face was measured, and the conduction offsets on 40, many of them derived from measured gaps. They were 0.91 and 0.93 eV off (root mean square). Half of the valence offsets were within 0.38 eV, but 19 missed by over 1 eV, and the worst by 3.9 eV. Sorted afterwards, those with a face that is said to be made neutral by a partly filled plane, or with a warning of a field, did no better than predicting no change, and those with a gap of over 6 eV were about 1.2 eV off. The work and the dipole are unchecked. About a fifth of the library was added after this comparison: most of its magnets, ordered alloys and semimetals, every crystal of over 24 atoms, and those with Pr, Nd or a noble gas.", "properties": {"valence offset": {"bar": "missed, with a mean error in a change of 0.92 eV, against a bar of 0.35 and 1.76 for predicting no change", "least_change_taken_as_resolved": "0.95 eV"}, "conduction offset": {"bar": "missed, with a mean error in a change of 0.70 eV, against a bar of 0.35 and 1.42 for predicting no change", "least_change_taken_as_resolved": "0.95 eV"}}}, "known_limit": "Where our DFT code holds a lanthanide's 4f shell in the core, it uses pslibrary's PAW files with an added f projector. That projector was set by agreement with VASP, so a repeat in VASP isn't wholly independent. Our DFT code often warns that a k-mesh, which is shifted off Γ, lacks the crystal's symmetry. For 107 bulk crystals with that warning, the HSE06 gaps were within 0.1 eV of VASP's. Its effect on the slabs is untested.", "warnings": ["The 4f electrons of Tm are held in the core, as for a trivalent atom, by pslibrary's PAW files with an added f projector that was set by agreement with VASP.", "Nothing tests how far the two crystals would react in time, or whether this interface could be grown. Other faces, endings or oxygen contents can give very different values."], "caution": "Some of these results are doubtful; see the notes after them.", "substrate": {"formula": "GaN", "space_group": "F-43m", "lattice_lengths_A": [4.497, 4.497, 4.497], "face": "(111)A", "cells_in_the_ending": 4, "outer_planes_before_relaxing": "Ga₃, N₄ at 0.6 Å, Ga₄ at 2.6 Å", "on_the_relaxed_bare_face": "each element's outermost atom lies at a depth of 0.0 Å for Ga and 0.3 Å for N", "hse06_gap_eV": 3.0, "r2scan_rvv10_gap_without_spin_orbit_coupling_eV": 2.14, "spin_orbit_coupling_included": true, "bare_ionisation_energy_eV": 5.44, "bare_electron_affinity_eV": 2.44}, "film": {"formula": "Tm2O2S", "space_group": "P-3m1", "lattice_lengths_A": null, "face": "(0001)", "cells_in_the_ending": 1, "outer_planes_before_relaxing": "O, Tm at 0.6 Å, S at 2.4 Å", "on_the_relaxed_bare_face": "each element's outermost atom lies at a depth of 0.0 Å for O, 0.6 Å for Tm and 2.4 Å for S", "note": "The lattice lengths are the unstrained crystal's, and the bare levels the strained film's.", "hse06_gap_eV": 4.13, "r2scan_rvv10_gap_without_spin_orbit_coupling_eV": 3.45, "spin_orbit_coupling_included": true, "bare_ionisation_energy_eV": 5.94, "bare_electron_affinity_eV": 1.8}, "fit": null, "values": {"valence_offset_eV": 0.9, "conduction_offset_eV": 2.03, "work_of_separation_J_per_m2": 2.56, "shortest_distance_across_A": 1.91, "interface_dipole_eV": 1.39, "alignment": "staggered (type II), with the lower conduction edge in GaN and the higher valence edge in Tm₂O₂S"}, "standard_errors": {"valence_offset_eV": 0.05, "conduction_offset_eV": 0.05, "interface_dipole_eV": 0.05}, "definitions": {"valence_offset_eV": "The film's valence edge less the substrate's.", "conduction_offset_eV": "The film's conduction edge less the substrate's.", "work_of_separation_J_per_m2": "The energy to part the interface into two relaxed slabs, with the film still strained.", "shortest_distance_across_A": "The shortest distance between an atom of the substrate and one of the film.", "interface_dipole_eV": "How far joining raises the film's levels against the substrate's, from where a common vacuum level puts them.", "standard_errors": "Rough allowances for tied endings, a field in a slab, charge in r²SCAN's bands or a semimetal's gap on the k-mesh. They aren't statistical, and leave out the method's own error."}, "search": ["the learned potential PET-MAD, with D3's dispersion, relaxed 32 placings of 2 pairs of endings, and has a work of separation of 2.52 J/m² for this one", "GaN(111)A is made neutral by a partly filled outer plane, and ends, before relaxing and in 4 cells of its face, in Ga₃, N₄ at 0.6 Å, Ga₄ at 2.6 Å", "Tm₂O₂S ends, before relaxing and in one cell of its face, in O, Tm at 0.6 Å, S at 2.4 Å", "the potential has no spin, and was given Y in place of Tm"], "other_endings": ["in the same DFT with GaN ending in N, Ga₄ at 1.9 Å, N₄ at 2.6 Å, which ranks 0.21 J/m² behind: valence offset −0.11 eV, conduction offset +1.02 eV, dipole −1.78 eV and work of separation 2.22 J/m², with a bare ionisation energy of 7.61 eV for GaN and O–Ga nearest across (its joined cell's furthest atom, of O, moved 1.20 Å; less sure, for a field in a slab, states deep in a bare slab's gap and a rearranged bare slab)"], "bonding": "shortest distance across 1.91 Å (O–Ga, the film's atom first); contacts within 1.17 times their covalent radii and 0.7 Å of both atoms' shortest: O–Ga 8.6 per nm² at 1.91 Å, Tm–N 8.6 per nm² at 2.24 Å", "structure": {"cell_A": [[6.359, 0.0, 0.0], [-3.18, 5.507, 0.0], [0.0, 0.0, 57.6]], "symbols": "Ga N N N N Ga Ga Ga Ga N N N N Ga Ga Ga Ga N N N N Ga Ga Ga Ga N N N N Ga Ga Ga Ga N N N N Ga Ga Ga Ga N N N N Ga Ga Ga Ga N N N N Ga Ga Ga Ga N N N N Ga Ga Ga Ga N N N N Ga Ga Ga O Tm S Tm O O Tm S Tm O O Tm S Tm O O Tm S Tm O O Tm S Tm O O Tm S Tm O O Tm S Tm O O Tm S Tm O O Tm S Tm O", "substrate_atoms": 72, "positions_from_the_learned_potential_A": [[-1.56, 2.76, 6.96], [-1.59, 2.75, 8.89], [-3.18, 5.51, 9.01], [1.59, 2.75, 9.02], [-0.0, 5.51, 9.01], [0.03, 3.69, 9.48], [1.59, 0.92, 9.42], [3.16, 3.69, 9.48], [4.77, 0.88, 9.48], [-0.0, 3.67, 11.49], [1.59, 0.92, 11.49], [3.19, 3.67, 11.49], [4.77, 0.92, 11.49], [1.59, 4.59, 12.09], [3.18, 1.83, 12.09], [-1.59, 4.6, 12.09], [0.01, 1.83, 12.09], [1.59, 4.59, 14.05], [3.18, 1.84, 14.05], [-1.59, 4.59, 14.05], [-0.0, 1.84, 14.05], [0.0, 0.0, 14.7], [-1.59, 2.75, 14.7], [3.18, 0.0, 14.7], [1.59, 2.75, 14.7], [0.0, 0.0, 16.65], [-1.59, 2.75, 16.65], [3.18, 0.0, 16.65], [1.59, 2.75, 16.65], [1.59, 0.92, 17.3], [-0.0, 3.67, 17.3], [4.77, 0.92, 17.3], [3.18, 3.67, 17.3], [1.59, 0.92, 19.25], [-0.0, 3.67, 19.25], [4.77, 0.92, 19.25], [3.18, 3.67, 19.25], [3.18, 1.84, 19.9], [1.59, 4.59, 19.9], [-0.0, 1.84, 19.9], [-1.59, 4.59, 19.9], [3.18, 1.84, 21.84], [1.59, 4.59, 21.84], [-0.0, 1.84, 21.84], [-1.59, 4.59, 21.84], [-1.59, 2.75, 22.49], [-0.0, 0.0, 22.49], [1.59, 2.75, 22.49], [3.18, 0.0, 22.49], [-1.59, 2.75, 24.44], [-0.0, 0.0, 24.44], [1.59, 2.75, 24.44], [3.18, 0.0, 24.44], [-0.0, 3.67, 25.09], [1.59, 0.92, 25.09], [3.18, 3.67, 25.09], [4.77, 0.92, 25.09], [-0.0, 3.67, 27.04], [1.6, 0.89, 27.03], [3.15, 3.67, 27.03], [4.78, 0.94, 27.03], [1.58, 4.63, 27.69], [3.18, 1.83, 27.64], [-1.62, 4.56, 27.69], [0.04, 1.82, 27.69], [1.54, 4.7, 29.63], [3.17, 1.83, 29.61], [-1.67, 4.5, 29.63], [0.11, 1.82, 29.63], [-1.52, 2.66, 30.14], [-0.12, 5.49, 30.14], [1.63, 2.87, 30.14], [3.17, 5.5, 50.64], [5.29, 1.83, 50.0], [1.05, 1.83, 48.09], [3.17, 5.5, 46.19], [5.29, 1.83, 45.56], [3.17, 5.5, 43.89], [5.29, 1.83, 43.31], [1.05, 1.83, 41.46], [3.17, 5.5, 39.62], [5.29, 1.83, 39.04], [3.17, 5.5, 37.29], [5.29, 1.83, 36.68], [1.03, 1.81, 34.79], [0.0, 0.0, 31.02], [5.09, 2.15, 31.98], [3.17, 1.83, 50.64], [2.11, 3.67, 50.0], [4.23, 3.67, 48.09], [3.17, 1.83, 46.19], [2.11, 3.67, 45.56], [3.17, 1.83, 43.89], [2.11, 3.67, 43.31], [4.23, 3.67, 41.46], [3.17, 1.83, 39.62], [2.11, 3.67, 39.04], [3.17, 1.83, 37.29], [2.11, 3.67, 36.68], [4.22, 3.7, 34.79], [3.17, 1.83, 33.12], [1.94, 3.33, 31.99], [-0.01, 3.67, 50.64], [-1.07, 5.5, 50.0], [1.05, 5.5, 48.09], [-0.01, 3.67, 46.19], [-1.07, 5.51, 45.56], [-0.01, 3.67, 43.89], [-1.07, 5.5, 43.31], [1.05, 5.5, 41.46], [-0.01, 3.67, 39.62], [-1.07, 5.51, 39.04], [-0.01, 3.67, 37.29], [-1.07, 5.51, 36.68], [1.08, 5.5, 34.79], [-0.01, 3.67, 33.12], [2.48, 0.02, 31.98]], "relaxed_positions_A": [[-1.56, 2.76, 6.96], [-1.59, 2.75, 8.89], [-3.18, 5.51, 9.01], [1.59, 2.75, 9.02], [-0.0, 5.51, 9.01], [0.03, 3.69, 9.48], [1.59, 0.92, 9.42], [3.16, 3.69, 9.48], [4.77, 0.88, 9.48], [-0.0, 3.67, 11.49], [1.59, 0.92, 11.49], [3.19, 3.67, 11.49], [4.77, 0.92, 11.49], [1.59, 4.59, 12.09], [3.18, 1.83, 12.09], [-1.59, 4.6, 12.09], [0.01, 1.83, 12.09], [1.59, 4.59, 14.05], [3.18, 1.84, 14.05], [-1.59, 4.59, 14.05], [0.0, 1.84, 14.05], [0.0, 0.0, 14.7], [-1.59, 2.75, 14.7], [3.18, 0.0, 14.7], [1.59, 2.75, 14.7], [0.0, 0.0, 16.65], [-1.59, 2.75, 16.65], [3.18, 0.0, 16.65], [1.59, 2.75, 16.65], [1.59, 0.92, 17.3], [0.0, 3.67, 17.3], [4.77, 0.92, 17.3], [3.18, 3.67, 17.3], [1.59, 0.92, 19.25], [0.0, 3.67, 19.25], [4.77, 0.92, 19.25], [3.18, 3.67, 19.25], [3.18, 1.84, 19.9], [1.59, 4.59, 19.9], [0.0, 1.84, 19.9], [-1.59, 4.59, 19.9], [3.18, 1.84, 21.84], [1.59, 4.59, 21.84], [0.0, 1.84, 21.84], [-1.59, 4.59, 21.84], [-1.59, 2.75, 22.49], [0.0, 0.0, 22.49], [1.59, 2.75, 22.49], [3.18, 0.0, 22.49], [-1.59, 2.75, 24.44], [0.0, 0.0, 24.44], [1.59, 2.75, 24.44], [3.18, 0.0, 24.44], [0.0, 3.67, 25.09], [1.59, 0.92, 25.09], [3.18, 3.67, 25.09], [4.77, 0.92, 25.09], [-0.0, 3.67, 27.04], [1.6, 0.89, 27.03], [3.15, 3.67, 27.03], [4.78, 0.94, 27.03], [1.58, 4.63, 27.69], [3.18, 1.84, 27.65], [-1.62, 4.56, 27.69], [0.04, 1.82, 27.69], [1.56, 4.7, 29.64], [3.18, 1.84, 29.6], [-1.67, 4.51, 29.63], [0.1, 1.81, 29.64], [-1.53, 2.67, 30.16], [-0.11, 5.49, 30.16], [1.63, 2.85, 30.16], [3.17, 5.5, 50.44], [5.29, 1.83, 49.8], [1.05, 1.83, 47.89], [3.17, 5.5, 46.0], [5.29, 1.83, 45.36], [3.17, 5.5, 43.69], [5.29, 1.83, 43.11], [1.05, 1.83, 41.26], [3.17, 5.51, 39.42], [5.29, 1.83, 38.84], [3.17, 5.51, 37.16], [5.29, 1.83, 36.59], [1.04, 1.82, 34.74], [-0.0, 0.0, 30.95], [5.07, 2.2, 32.0], [3.17, 1.83, 50.44], [2.11, 3.67, 49.8], [4.23, 3.67, 47.89], [3.17, 1.83, 46.0], [2.11, 3.67, 45.36], [3.17, 1.83, 43.69], [2.11, 3.67, 43.11], [4.23, 3.67, 41.26], [3.17, 1.83, 39.42], [2.11, 3.67, 38.84], [3.17, 1.83, 37.16], [2.11, 3.67, 36.59], [4.23, 3.69, 34.74], [3.17, 1.83, 33.11], [1.91, 3.29, 32.0], [-0.01, 3.67, 50.44], [-1.07, 5.5, 49.8], [1.05, 5.5, 47.89], [-0.01, 3.67, 46.0], [-1.07, 5.51, 45.36], [-0.01, 3.67, 43.69], [-1.07, 5.5, 43.11], [1.05, 5.5, 41.26], [-0.01, 3.67, 39.42], [-1.07, 5.51, 38.84], [-0.01, 3.67, 37.17], [-1.07, 5.51, 36.59], [1.07, 5.5, 34.74], [-0.01, 3.67, 33.12], [2.54, 0.01, 32.0]], "largest_force_eV_per_A": 0.03}, "notes_on_the_results": {"warnings": ["The slab of GaN carries a field, by which its levels are put 0.30 eV lower at the interface than in its middle. The values are less sure for that.", "Alone, the slab of GaN has states deep in its gap, as a face that isn't fully reconstructed does. Its bare levels, the dipole and the work may therefore be far from a real surface's, and so may the line-up where the crystals hardly bond.", "The slab of Tm₂O₂S carries a field, by which its levels are put 0.17 eV higher at the interface than in its middle. The values are less sure for that.", "The joined cell has next to no gap in r²SCAN, so the offsets depend on how the states there are filled.", "The joined cell has rearranged, moving an atom of Tm in Tm₂O₂S by 1.9 Å, and another search could end elsewhere.", "The comparison with measurements ranked the pairs of endings by their works of separation less the learned potential's costs of cutting their faces, and wasn't repeated with this ranking."], "why_null": "Values of lattice_lengths_A and fit that aren't known to be sound are left out."}, "run_times": ["structure search with the learned potential PET-MAD and D3 (117 atoms): 215 s on 16 vCPUs (AMD EPYC).", "r²SCAN+rVV10 potentials and edges of a bulk crystal in our DFT code, 2 runs (2 to 5 atoms): 6 to 8 s each on 16 vCPUs (AMD EPYC, Intel Xeon).", "HSE06 band edges of a bulk crystal in our DFT code (2 atoms): 4 s on 16 vCPUs (AMD EPYC).", "HSE06 band edges of a bulk crystal in our DFT code (5 atoms): 21 s on 16 vCPUs (AMD EPYC).", "r²SCAN+rVV10 relaxation of a slab in our DFT code, 5 runs (45 to 117 atoms): 80 to 320 s each on 16 vCPUs (AMD EPYC, Intel Xeon).", "r²SCAN+rVV10 single point of a slab in our DFT code, 5 runs (45 to 117 atoms): 24 to 152 s each on 16 vCPUs (AMD EPYC, Intel Xeon).", "r²SCAN+rVV10 single points of two or three slabs that differ in their far faces, for the ranking, in our DFT code (72 to 80 atoms): 187 s on 16 vCPUs (Intel Xeon).", "HSE06 band edges of GaN, at listed points and over the zone, in our DFT code (2 atoms): 10 s on 16 vCPUs (Intel Xeon).", "HSE06 band edges of Tm₂O₂S, at listed points and over the zone, in our DFT code (5 atoms): 11 s on 16 vCPUs (AMD EPYC)."]}